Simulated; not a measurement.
{"title": "Ordered monolayers of R–COOH (R = 1H,1H,2H,2H-perfluorodecyl) on bare Au(111)", "method": "Plane-wave PAW DFT in VASP 6.6.1, at 0 K with no vibrations. rev-vdW-DF2 relaxed the structures, and r²SCAN+rVV10, optB88-vdW and BEEF-vdW are single points on those. The three vdW-DFs use VASP's recommended PAW datasets at 500 eV, and r²SCAN+rVV10 harder ones at 600 eV. The single points have real-space projectors, a dipole correction and on a metal a finer mesh of k-points than the relaxations. Smearing is Gaussian, of 0.15 eV on a metal and otherwise 0.03, and energies are extrapolated to none. At each density, rigid molecules with extended chains were packed from random starts, the learned potential PET-MAD-S with D3 relaxed and varied the best of those, and DFT relaxed the lowest few. The free molecule is the lowest of up to four conformers, with its chain extended.", "known_errors": "This kind of calculation missed our marks against measured monolayers, each of which was compared at its measured density, or else at the one with the lowest energy per molecule. For 33 layers the change of work function was off by 0.5 to 0.6 eV (69 to 87%, by the functional), mostly too negative, which is about as poor as guessing one value. Only 8 of those were measured from a clean face, and there rev-vdW-DF2 was off by 0.4 eV (56%). The tilts of 22 were off by 23° (109%), mostly too large. The thicknesses of 13 were off by 18%, and the densities of 18 by 19%, both mostly too small. The energies are unchecked. A second, harder search of 55 random layers found a packing over 0.1 eV lower for 3 of them, by up to 0.3 eV (16%). It moved their changes of work function, which depend strongly on the packing, by about 0.14 eV (12%) on average, and by up to 1.6 eV. Finer k-points moved 16 layers' energies by at most 0.02 eV (0.3% on average). The layer is a perfect crystal with at most three molecules in its cell, on a flat face. So small a cell can space the heads unevenly, which overstates a layer's crowding. A real layer has disordered chains, domains and pinholes, and may rebuild the face, as thiolates do on Cu, Ag and Au by binding adatoms. The search started from the stated form of the head, with acidic protons free to move, so another form may be lower. No barrier to forming the layer, or to its falling apart, was calculated. The energies leave out the entropy that a gas loses on binding, and any solvent, so they don't by themselves say which density forms. ", "face": {"name": "bare Au(111)", "made": "The slab was cut from the bulk crystal, with 4 atomic layers. The lowest 2 are held at the bulk's places. It keeps the lattice constants of r²SCAN+rVV10, and was relaxed again in each layer's own cell.", "caveat": "The slab lacks the real face's herringbone reconstruction."}, "molecule": {"formula": "C₁₁H₅F₁₇O₂", "smiles": "OC(=O)CCC(F)(F)C(F)(F)C(F)(F)C(F)(F)C(F)(F)C(F)(F)C(F)(F)C(F)(F)F", "R": "1H,1H,2H,2H-perfluorodecyl"}, "equation": "R–COOH → RCOO* + ½ H₂", "notation": "* marks what is on the face, and a negative energy is downhill from the clean face and the gas. A tilt is from the face's normal, and the thickness runs from the clean face's highest atom to each molecule's highest, both other than H, and is averaged over the cell's molecules. The change of work function is that of the vacuum level over the face, against that under the slab.", "layers": [{"molecules_per_nm²": 3.43, "area_per_molecule_Å²": 29.1, "molecules_in_the_cell": 1, "k_points": "8×8", "energy_of_the_equation_per_molecule_eV": {"rev-vdW-DF2": -0.4, "r²SCAN+rVV10": -0.69, "optB88-vdW": -0.96, "BEEF-vdW": -0.35}, "energy_per_area_in_rev-vdW-DF2_eV_per_nm²": -1.4, "change_of_work_function_eV": {"rev-vdW-DF2": 1.04, "r²SCAN+rVV10": 1.18, "optB88-vdW": 1.1, "BEEF-vdW": 1.3}, "work_function_of_the_clean_slab_eV": {"rev-vdW-DF2": 5.47, "r²SCAN+rVV10": 5.28, "optB88-vdW": 5.49, "BEEF-vdW": 5.37}, "tilt_of_each_tail_degrees": [36], "thickness_Å": 14.5, "gauche_bonds_within_the_cell's_tails": 0, "each_molecule's_bonds_to_the_face_Å": ["O–Au 2.25, O–Au 2.25"], "packings_relaxed_with_the_potential": 76, "DFT's_other_packings_above_it_eV_per_molecule": [0.04, 0.06]}, {"molecules_per_nm²": 2.75, "area_per_molecule_Å²": 36.4, "molecules_in_the_cell": 1, "k_points": "6×9", "energy_of_the_equation_per_molecule_eV": {"rev-vdW-DF2": -0.31, "r²SCAN+rVV10": -0.6, "optB88-vdW": -0.84, "BEEF-vdW": -0.21}, "energy_per_area_in_rev-vdW-DF2_eV_per_nm²": -0.9, "change_of_work_function_eV": {"rev-vdW-DF2": 0.2, "r²SCAN+rVV10": 0.31, "optB88-vdW": 0.25, "BEEF-vdW": 0.42}, "work_function_of_the_clean_slab_eV": {"rev-vdW-DF2": 5.47, "r²SCAN+rVV10": 5.28, "optB88-vdW": 5.49, "BEEF-vdW": 5.37}, "tilt_of_each_tail_degrees": [51], "thickness_Å": 12.4, "gauche_bonds_within_the_cell's_tails": 0, "each_molecule's_bonds_to_the_face_Å": ["O–Au 2.23, O–Au 2.26"], "packings_relaxed_with_the_potential": 80, "DFT's_other_packings_above_it_eV_per_molecule": [0.0, 0.1]}, {"molecules_per_nm²": 2.29, "area_per_molecule_Å²": 43.7, "molecules_in_the_cell": 1, "k_points": "5×8", "energy_of_the_equation_per_molecule_eV": {"rev-vdW-DF2": -0.34, "r²SCAN+rVV10": -0.59, "optB88-vdW": -0.84, "BEEF-vdW": -0.27}, "energy_per_area_in_rev-vdW-DF2_eV_per_nm²": -0.8, "change_of_work_function_eV": {"rev-vdW-DF2": 0.68, "r²SCAN+rVV10": 0.77, "optB88-vdW": 0.72, "BEEF-vdW": 0.86}, "work_function_of_the_clean_slab_eV": {"rev-vdW-DF2": 5.48, "r²SCAN+rVV10": 5.29, "optB88-vdW": 5.5, "BEEF-vdW": 5.38}, "tilt_of_each_tail_degrees": [58], "thickness_Å": 11.1, "gauche_bonds_within_the_cell's_tails": 0, "each_molecule's_bonds_to_the_face_Å": ["O–Au 2.22, O–Au 2.25"], "packings_relaxed_with_the_potential": 80, "DFT's_other_packings_above_it_eV_per_molecule": [0.1, 0.11]}], "between_the_densities": {"molecules_per_nm²_with_the_lowest_energy_per_molecule": {"rev-vdW-DF2": 3.43, "r²SCAN+rVV10": 3.43, "optB88-vdW": 3.43, "BEEF-vdW": 3.43}, "one_density_is_within_0.05_eV_of_the_lowest_in_every_method": true, "energy_of_each_added_molecule_eV": {"from 2.29 to 2.75 per nm²": {"rev-vdW-DF2": -0.2, "r²SCAN+rVV10": -0.7, "optB88-vdW": -0.8, "BEEF-vdW": 0.1}, "from 2.75 to 3.43 per nm²": {"rev-vdW-DF2": -0.7, "r²SCAN+rVV10": -1.1, "optB88-vdW": -1.4, "BEEF-vdW": -0.9}}, "note": "An added molecule's energy is a small difference between two layers, which magnifies their errors several times."}, "structure_of_one_layer": {"molecules_per_nm²": 3.43, "cell_Å": [[5.799, 0.0, 0.0], [2.899, 5.022, 0.0], [0.0, 0.0, 42.0]], "atoms_Å": ["Au 4.35 4.18 1.00 held", "Au 5.80 3.35 3.37 held", "Au 7.24 2.52 5.77", "Au 2.89 1.67 8.12", "Au 2.90 1.67 1.00 held", "Au 4.35 0.84 3.37 held", "Au 5.81 -0.01 5.73", "Au 4.37 4.17 8.07", "Au 7.25 4.18 1.00 held", "Au 2.90 3.35 3.37 held", "Au 4.36 2.50 5.73", "Au 5.78 1.67 8.14", "Au 5.80 1.67 1.00 held", "Au 1.45 0.84 3.37 held", "Au 2.92 -0.00 5.73", "Au 7.24 4.20 8.16", "O 7.62 4.33 10.38", "C 8.36 5.23 10.89", "O 8.78 6.31 10.35", "C 8.81 4.95 12.32", "C 9.75 6.01 12.90", "C 10.37 5.51 14.18", "F 11.21 4.43 13.90", "F 9.39 5.05 15.03", "C 11.22 6.58 14.94", "F 12.30 6.89 14.13", "F 10.45 7.70 15.07", "C 11.74 6.16 16.36", "F 10.66 5.85 17.13", "F 12.52 5.05 16.20", "C 12.58 7.25 17.12", "F 13.67 7.58 16.35", "F 11.79 8.35 17.27", "C 13.09 6.80 18.54", "F 12.01 6.45 19.29", "F 13.90 5.72 18.38", "C 13.88 7.91 19.32", "F 14.97 8.27 18.58", "F 13.08 9.00 19.48", "C 14.38 7.47 20.74", "F 13.31 7.12 21.51", "F 15.21 6.40 20.62", "C 15.16 8.57 21.54", "F 16.26 8.98 20.86", "F 15.56 8.04 22.71", "F 14.38 9.64 21.79", "H 9.32 3.96 12.28", "H 7.92 4.81 12.94", "H 9.20 6.94 13.11", "H 10.55 6.26 12.19"]}, "run_times": ["rev-vdW-DF2 relaxation of a molecule in VASP, with the learned potential PET-MAD-S choosing the steps, 2 runs (35 atoms): 858 to 1,319 s each on 32 vCPUs (AMD EPYC).", "single points of a molecule in VASP, in rev-vdW-DF2, optB88-vdW, BEEF-vdW (35 atoms): 770 s on 32 vCPUs (Intel Xeon).", "single points of a molecule in VASP, in r²SCAN+rVV10 (35 atoms): 726 s on 32 vCPUs (AMD EPYC).", "rev-vdW-DF2 relaxation of a molecule in VASP, with the learned potential PET-MAD-S choosing the steps (2 atoms): 160 s on 8 vCPUs (AMD EPYC).", "single points of a molecule in VASP, in rev-vdW-DF2, optB88-vdW, BEEF-vdW (2 atoms): 206 s on 8 vCPUs (AMD EPYC).", "single points of a molecule in VASP, in r²SCAN+rVV10 (2 atoms): 183 s on 8 vCPUs (AMD EPYC).", "search over packings with the learned potential PET-MAD-S and D3, 3 runs (50 to 58 atoms): 240 to 315 s each on 16 vCPUs (Intel Xeon).", "rev-vdW-DF2 relaxation in VASP, with the learned potential PET-MAD-S choosing the steps, 11 runs (16 to 50 atoms): 512 to 1,753 s each on 16 vCPUs (AMD EPYC, Intel Xeon).", "single points in VASP, in rev-vdW-DF2, optB88-vdW, BEEF-vdW, 7 runs (16 to 50 atoms): 1,363 to 2,520 s each on 16 vCPUs (AMD EPYC, Intel Xeon).", "single points in VASP, in r²SCAN+rVV10, 6 runs (16 to 58 atoms): 1,688 to 7,557 s each on 32 vCPUs (AMD EPYC, Intel Xeon).", "single points in VASP, in rev-vdW-DF2, with spin (50 atoms): 1,012 s on 16 vCPUs (AMD EPYC).", "rev-vdW-DF2 relaxation in VASP, with the learned potential PET-MAD-S choosing the steps, 6 runs (54 to 58 atoms): 896 to 2,535 s each on 32 vCPUs (AMD EPYC, Intel Xeon).", "single points in VASP, in rev-vdW-DF2, optB88-vdW, BEEF-vdW, 3 runs (54 to 58 atoms): 1,306 to 2,274 s each on 32 vCPUs (AMD EPYC).", "single points in VASP, in rev-vdW-DF2, with spin, 2 runs (54 to 58 atoms): 714 to 1,163 s each on 32 vCPUs (AMD EPYC, Intel Xeon)."]}